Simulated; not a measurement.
{"series": "Pairs of Li on a site of Be with a defect on a site of O in wurtzite BeO, at the charge 0", "what_changes": "the partner", "about": "These values are gathered from the members' own records, and the series may have further members that aren't given here. A pair of members is compared in the methods that have both. The methods disagree on it if two put it in opposite orders, each by more than any stated margin, and it's otherwise too close to tell if one is within that margin. Signs are counted likewise. A percentage is null where the mean size is within the margin. Agreement between methods doesn't show that they're right.", "quantities": [{"quantity": "the relaxation volume, in Å³", "methods_and_checks": ["Plane-wave PAW DFT, from supercells' stresses, with each method on its own lattice. Against measurements, and as a share of their mean size, HSE06 missed the volumes of 12 dopants in Si, Ge, GaAs and diamond by 20% on average, the pressure shifts of 16 levels in Si, Ge, GaAs and InP by 19%, and the traceless dipoles of 6 defects in Si and diamond by 26%, with every clear sign right. Most of those levels' shifts are largely the band's own. No other host was checked, and so no oxide or nitride."], "members": [{"member": "F on a site of O", "HSE06": 5.2, "DD-r²SCAN": 4.9, "r²SCAN": 5.0, "HSEsol": 4.9}, {"member": "a vacancy of O", "HSE06": 4.3, "DD-r²SCAN": 4.1, "r²SCAN": 4.1}], "agreement": {"margin": 0.7, "all methods": {"on_each_member's_sign": {"agree": 2, "disagree": 0}, "on_each_pair's_order": {"agree": 1, "disagree": 0}}, "DD-r²SCAN against HSE06": {"on_each_member's_sign": {"agree": 2, "disagree": 0}, "on_each_pair's_order": {"agree": 1, "disagree": 0}, "mean_difference": -0.25, "mean_absolute_difference_as_percent_of_the_mean_size": 5.3, "mean_absolute_difference_in_changes_between_members_as_percent_of_their_mean_size": 11.1}, "r²SCAN against HSE06": {"on_each_member's_sign": {"agree": 2, "disagree": 0}, "on_each_pair's_order": {"agree": 1, "disagree": 0}, "mean_difference": -0.2, "mean_absolute_difference_as_percent_of_the_mean_size": 4.2, "mean_absolute_difference_in_changes_between_members_as_percent_of_their_mean_size": 0.0}}}]}